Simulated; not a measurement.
{"formula": "SrLaCuGe3", "space_group": "Fmmm", "property": "plasma frequency and Fermi velocity", "method": {"name": "r²SCAN", "program": "The DFT code and BoltzTraP2 26.3.1", "known_error": "In our tests on 28 metals, its plasma frequencies missed the measured ones by 13% in the median and were mostly too high, most of all in the magnets Fe and FeSn, at 1.7 and 2.6 times the measured."}, "notes": ["BoltzTraP2 interpolated the bands from 320 irreducible k-points. The sums over the Fermi surface are at 300 K, without spin–orbit coupling. The plasma frequency is Drude's, unscreened. All electrons are taken to have one mean free path λ, which isn't calculated. Correlations that make electrons heavier are left out."], "structure": {"cell": {"a": 8.426, "b": 9.006, "c": 14.618}, "sites": [["Sr", "8f", 0.25, 0.25, 0.25], ["La", "8h", 0, 0.2408, 0], ["Cu", "8i", 0, 0, 0.3323], ["Ge", "8i", 0, 0, 0.1689], ["Ge", "16n", 0.2392, 0, 0.4156]], "relaxed_in": "r²SCAN", "starting_structure": "a guess, made by putting other elements into another crystal's structure, and relaxing or resizing it with learned potentials"}, "values": {"plasma_frequency_eV": 2.93, "rms_fermi_velocity_1e5_m_per_s": 4.16, "resistivity_times_mean_free_path_1e-16_ohm_m2": 25.8, "lowest_plasma_frequency_eV": 1.94, "highest_plasma_frequency_eV": 3.34, "resistivity_times_mean_free_path_along_best_axis_1e-16_ohm_m2": 19.7, "resistivity_times_mean_free_path_along_worst_axis_1e-16_ohm_m2": 55.4}, "ground_state": {"method": "r²SCAN", "program": "dft", "energy_above_hull_meV_per_atom": 12, "magnetic_order": "none"}, "notes_on_the_results": {"notes": ["The plasma frequency is 3.34 eV along c, 3.29 along a and 1.94 along b, with a root mean square of 2.93. On their own k-mesh, these sums have 0.44 states per eV and atom at the Fermi level.", "The resistivity times λ is 19.7 × 10⁻¹⁶ Ω m² along c, 21.1 along a and 55.4 along b, with a harmonic mean of 25.8."]}, "run_times": {"this_property": ["r²SCAN single point with band energies, 5 runs (12 atoms, 189 k-points): from 16 s (bands at 62 k-points) to 46 s (bands at 320 k-points) on 16 vCPUs (AMD EPYC), summing to 2.6 min.", "BoltzTraP2, band interpolation and Boltzmann transport, 3 runs (12 atoms): from 3 s (5 bands, 62 irreducible k-points) to 4 s (6 bands, 320 irreducible k-points) on 4 vCPUs (AMD EPYC), summing to 10 s.", "Together these used 42 vCPU-minutes."]}}